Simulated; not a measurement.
{"property": "cleavage", "host": "BN", "host_structure": "wurtzite", "plane": "(1 0 -1 0)", "series": ["The cleavage of wurtzite BN", "The cleavage of wurtzite crystals on (1 0 -1 0)"], "definition": "The work of separation is the energy to part the crystal at a cut, per unit area, and so is the sum of the two new faces' energies. The rigid one moves the two sides apart with no atom relaxed, and the traction is its slope with the opening. The cut is the one with the lowest relaxed work that was found in the plane's own cell, and the lowest work also counts any wider cell that was searched. Griffith's toughness is the stress intensity at which a sharp mode-I crack on this plane releases the lowest work, by anisotropic elasticity in plane strain. It is given as a range over the directions of the crack's front. It leaves out lattice trapping and plastic flow, so a ductile metal's real toughness is far higher. The z axis is the plane's normal, so a slab's upper face is (1 0 -1 0).", "method": "r²SCAN in VASP 6.6.1 (a patched build), on 36 atoms that are 19.8 Å thick, in a cell of 2.54 × 4.21 Å, with about 12.5 Å of vacuum once they're apart. The learned potential PET-MAD ranked 12 cuts of the plane's own cell, and searched the lowest for other forms, in 54 relaxations from shakes and bursts of heat. It searched 3 doubled cells likewise, for reconstructions and stepped cuts, in 3258 more. r²SCAN then relaxed the starts that are listed, and every value and structure here is DFT's. No atom was added or removed, and a reconstruction of a longer period would be missed. Forms in which N or O pairs as in a molecule were left out, where there was any other. Proposed forms in which a layer peels off were left out, since in a metastable crystal they begin another phase. So were clean faces on which the search's heat or hard shakes had put an atom on another element's site, or sunk one metal below another, which takes diffusion. The slab's middle, with 12 of its atoms, was held as in the crystal. The rest was relaxed on 48 k-points, and the energy is on 128 k-points, with Gaussian smearing of 0.1 eV and, where its faces differ, a dipole correction. A relaxation had that only if the slab has a gap and its two vacuum levels differ by over 1 eV. The closed cell has the same points in the plane, and its cut was opened by lengthening its third vector, with fewer points along that as it opens. All values are from plane waves to 600 eV and the PAW datasets B_GW and N_GW_new. Stresses were corrected for the basis's Pulay stress. Moments, parallel on each face, were tried on the atoms that lose bonds, in the rigid cut and in any low slab with a gap under 0.6 eV. A magnetic state is given if it's over 4 meV lower, so where moments are just setting in, a traction can be too high by a few per cent of the peak. PBEsol and r²SCAN+rVV10 repeated the key energies, and the traction at r²SCAN's peak, as single points on its structures, strained to their own lattices, but for r²SCAN+rVV10, which is on r²SCAN's. HSE06 repeated the relaxed work on the unstrained structures and 18 k-points, with r²SCAN's change to the finer mesh added. The other functionals had the starting moments of r²SCAN's magnetic states, and tried no others. Bader's charges are from critic2. Neighbours are listed out to 1.90 Å, or to 1.22 times the nearest one's distance if that is more, and gaps are those on the k-mesh. There is no spin–orbit coupling, zero-point motion or temperature.", "known_errors": "On the cases calculated so far, the main method missed its check against published measurements, most of them taken from abstracts or at second hand: Griffith's toughness was off by 31% (0.18 MPa√m) at the median of 37 measured planes of brittle crystals, and too low in 25, and the order was right in 92% of the pairs whose measurements differ by over 30%. The plane of lowest toughness was one that is seen to cleave most readily in 36 of 47 crystals. In a sample of planes, a finer k-mesh or a thicker slab moved the work by under 1%, but by 3% where a face reconstructs deeply. Single points in a second code, our DFT code, on the same structures gave most works within 2%, and all within about 4%. With dispersion a slab still attracts its images: twice the vacuum raised such functionals' works by up to 0.013 J/m², which is 3% of a layered crystal's. A harder search of the wider cells was then added wherever a wider form competes, except in metallic elements, but such a plane may have a still lower one. The traction is that of the cut of the lowest rigid work, and on the learned potential another cut's peak is over 10% lower in 4% of planes.", "rigid_work_of_separation_J_per_m2": {"r2SCAN": 8.4, "PBEsol": 8.36, "r2SCAN+rVV10": 9.01}, "relaxed_work_of_separation_J_per_m2": {"r2SCAN": 4.21, "PBEsol": 4.55, "r2SCAN+rVV10": 4.87, "HSE06": 4.37}, "agreement_on_the_lowest_work": "The methods span 0.66 J/m², or 15% of their mean size.", "peak_traction_GPa": {"r2SCAN": 82.5, "PBEsol": 83.1, "r2SCAN+rVV10": 83.8}, "agreement_on_the_traction": "The methods span 1.3 GPa, or 2% of their mean size.", "opening_at_the_peak_r2SCAN_ang": 0.41, "Griffith_toughness_r2SCAN_MPa_sqrt_m": [1.95, 2.01], "stiffness_along_the_normal_r2SCAN_GPa": 973, "cut": {"bonds_broken_in_the_cell": "2 B–N of 1.56 Å", "outermost_atoms": "1 B + 1 N on both faces", "gap_between_its_atomic_planes_ang": 1.47, "bonds_broken_per_nm2": 18.7, "rigid_work_per_broken_bond_r2SCAN_eV": 2.81}, "perfect_crystal_r2SCAN": {"space_group": "P6_3mc (186)", "conventional_cell_to_which_the_indices_refer": {"a_ang": 2.544, "c_ang": 4.209, "gamma": 120.0}, "gap_eV": 5.72, "atoms": [{"element": "B", "neighbours_ang": "3 N at 1.561, 1 N at 1.577", "bader_charge_e": 2.25}, {"element": "N", "neighbours_ang": "3 B at 1.561, 1 B at 1.577", "bader_charge_e": -2.25}]}, "rigid_opening_r2SCAN": {"columns": ["opening_ang", "energy_J_per_m2", "traction_GPa", "gap_eV"], "rows": ["0 | 0.0 | 0.0 | 5.8", "0.15 | 0.482 | 56.7 | 5.79", "0.3 | 1.527 | 78.7 | 5.66", "0.41 | 2.42 | 82.5 | 5.16", "0.45 | 2.749 | 82.2 | 4.94", "0.6 | 3.941 | 75.8 | 4.21", "0.8 | 5.304 | 60.0 | 3.52", "1.05 | 6.529 | 38.6 | 3.08", "1.4 | 7.475 | 17.9 | 2.84", "1.9 | 8.021 | 6.53 | 2.6", "2.6 | 8.282 | 2.1 | 2.35", "3.6 | 8.384 | 0.52 | 2.28", "apart | 8.4 | – | 2.28"]}, "starts_on_the_coarser_mesh_r2SCAN": [{"start": "the rigid cut", "work_J_per_m2": 4.21, "ended": "as the one given"}, {"start": "a shake of the best", "work_J_per_m2": 4.21}], "relaxed_slab_r2SCAN": {"slab_gap_eV": 4.38, "ionisation_energy_of_the_highest_filled_level_which_may_be_a_surface_state_eV": 6.59, "outermost_atoms_of_either_face": [{"element": "N", "depth_ang": 0.0, "moved_outwards_ang": -0.05, "moved_sideways_ang": 0.08, "neighbours_ang": "1 B at 1.387, 2 B at 1.505", "bader_charge_e": -2.22}, {"element": "B", "depth_ang": 0.17, "moved_outwards_ang": -0.22, "moved_sideways_ang": 0.12, "neighbours_ang": "1 N at 1.387, 2 N at 1.501", "bader_charge_e": 2.22}, {"element": "B", "depth_ang": 0.56, "moved_outwards_ang": 0.12, "moved_sideways_ang": 0.03, "neighbours_ang": "2 N at 1.505, 1 N at 1.577, 1 N at 1.678", "bader_charge_e": 2.26}, {"element": "N", "depth_ang": 0.58, "moved_outwards_ang": 0.1, "moved_sideways_ang": 0.03, "neighbours_ang": "2 B at 1.501, 1 B at 1.577, 1 B at 1.700", "bader_charge_e": -2.25}, {"element": "N", "depth_ang": 2.17, "moved_outwards_ang": -0.01, "moved_sideways_ang": 0.0, "neighbours_ang": "3 B at 1.548, 1 B at 1.678", "bader_charge_e": -2.23}], "structure": {"cell_ang": [[2.544, 0.0, 0.0], [0.0, 4.209, 0.0], [0.0, 0.0, 30.9]], "atoms_ang": ["B 0.000 -0.129 6.469", "N 0.000 -1.506 6.299", "B 1.272 -2.080 6.863", "N 1.272 -3.657 6.882", "B 1.272 -0.027 8.481", "N 1.272 -1.577 8.465", "B 2.544 -2.098 9.174", "N 2.544 -3.683 9.171", "B 2.544 -0.008 10.658", "N 2.544 -1.581 10.661", "B 3.816 -2.106 11.389", "N 3.816 -3.685 11.386", "B 3.816 -0.005 12.859", "N 3.816 -1.582 12.859", "B 5.088 -2.109 13.594", "N 5.088 -3.686 13.594", "B 5.088 -0.005 15.063", "N 5.088 -1.582 15.063", "B 6.360 -2.109 15.797", "N 6.360 -3.686 15.797", "B 6.360 -0.005 17.266", "N 6.360 -1.582 17.266", "B 7.632 -2.109 18.000", "N 7.632 -3.686 18.000", "B 7.632 -0.002 19.470", "N 7.632 -1.581 19.473", "B 8.904 -2.113 20.201", "N 8.904 -3.685 20.199", "B 8.904 0.007 21.685", "N 8.904 -1.578 21.688", "B 10.176 -2.131 22.378", "N 10.176 -3.682 22.395", "B 10.176 0.024 23.996", "N 10.176 -1.553 23.977", "B 11.448 -2.234 24.390", "N 11.448 -3.610 24.561"]}}, "run_times": ["r²SCAN relaxation of the crystal, in VASP (4 atoms): 133 s on 16 vCPUs (AMD EPYC).", "a search of cuts and their faces on the learned potential PET-MAD, 2 runs (36 atoms): 133 to 214 s each on 16 vCPUs (Intel Xeon).", "r²SCAN relaxation of a slab, in VASP (36 atoms): 922 s on 32 vCPUs (AMD EPYC).", "r²SCAN relaxation of a slab, from a shake, in VASP (36 atoms): 1,570 s on 32 vCPUs (AMD EPYC).", "r²SCAN single point of the closed cell, in VASP, 2 runs (36 atoms): 43 to 236 s each on 32 vCPUs (AMD EPYC).", "r²SCAN single point of a slab, in VASP, 3 runs (36 atoms): 111 to 779 s each on 32 vCPUs (AMD EPYC).", "r²SCAN single point of a partly opened cut, in VASP, 11 runs (36 atoms): 157 to 268 s each on 32 vCPUs (AMD EPYC, Intel Xeon).", "PBEsol relaxation of the crystal, in VASP (4 atoms): 25 s on 16 vCPUs (AMD EPYC).", "PBEsol single point of the closed cell, in VASP (36 atoms): 121 s on 32 vCPUs (AMD EPYC).", "PBEsol single point of a slab, in VASP, 2 runs (36 atoms): 117 to 181 s each on 32 vCPUs (AMD EPYC).", "PBEsol single point of a partly opened cut, in VASP (36 atoms): 198 s on 32 vCPUs (AMD EPYC).", "r²SCAN+rVV10 single point of the closed cell, in VASP (36 atoms): 216 s on 32 vCPUs (AMD EPYC).", "r²SCAN+rVV10 single point of a slab, in VASP, 2 runs (36 atoms): 240 to 315 s each on 32 vCPUs (AMD EPYC).", "r²SCAN+rVV10 single point of a partly opened cut, in VASP (36 atoms): 337 s on 32 vCPUs (AMD EPYC).", "HSE06 single point of the closed cell, in VASP (36 atoms): 986 s on 32 vCPUs (AMD EPYC).", "HSE06 single point of a slab, in VASP (36 atoms): 1,044 s on 32 vCPUs (AMD EPYC).", "a search of faces in a wider cell on the learned potential PET-MAD, 12 runs (72 atoms): 1,348 to 7,394 s each on 16 vCPUs (AMD EPYC).", "r²SCAN phonons and stiffness of the unstrained crystal, in VASP (32 atoms): 1,025 s on 32 vCPUs (Intel Xeon)."]}